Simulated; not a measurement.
{"formula": "Ba2Cu", "space_group": "C2/m", "property": "magnetic ground state among collinear orders", "method": {"name": "r²SCAN", "program": "dft", "known_error": "On metals with no moment on V to Ni or in an f shell in our tests, it told rightly whether a magnet has a net moment or is an antiferromagnet in 4 of 7, gave moments to 7 of 18 that have no magnetic order, and made weak magnets' moments several times too large. Its competing phases and elements may have used any of our builds. Put on one zero, their energies agreed within 0.13 meV per atom in nine of ten, but about one magnetic run in fifty ended in another state."}, "notes": ["The moments are spins alone, and a site's is that within a sphere whose radius is about 0.4 of its atom's shortest bond.", "A label such as Ba2 counts that element's sites, in the structure's order.", "The polarisation is averaged over about 0.1 eV."], "caution": "Some of these results are doubtful; see the notes after them.", "structure": {"cell": {"a": 15.134, "b": 4.442, "c": 10.145, "beta": 130.25}, "sites": [["Ba", "4i", 0.085, 0, 0.4009], ["Ba", "4i", 0.3262, 0, 0.9219], ["Cu", "4i", 0.4047, 0, 0.3475]], "relaxed_in": "r²SCAN", "starting_structure": "a guess, made by putting other elements into a known structure and scaling its cell"}, "values": {"magnetic_order": "ferromagnetic", "kind_of_order_is_decided_in_this_method": false, "net_moment_μB_per_formula_unit": 0.17, "magnetisation_T": 0.015, "site_moments_μB": {"Ba2": 0.05}, "spin_polarisation_at_fermi_level_percent": 10}, "ground_state": {"method": "r²SCAN", "program": "dft", "energy_above_hull_meV_per_atom": 56}, "notes_on_the_results": {"notes": ["Another structure of this formula, one built by analogy with a form of Ca₂Cu, in space group Pnma, lies 42 meV per atom below the crystal.", "The magnetic order is undecided, since no order with opposed spins was tried. The values are for parallel spins. DFT often gives a metal weak moments that the real one lacks, so this one's may not be real.", "This is the lowest state found from three collinear starts. With the two compared states relaxed and with the full k-points, the best other state, which has no moments, lies 30 meV per magnetic atom higher. Most of the moment lies outside the spheres of the atoms that count as magnetic, so these energies aren't couplings between those atoms' spins. The atoms that count as magnetic here are half of the Ba."]}}